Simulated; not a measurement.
{"series": "The 180° wall on (010), with the tetragonal pattern kept and the polar layers in register, moving so that each oxygen stays within its own tetrahedron of cations, in HfO₂, with La in place of Hf, with a charge of −1, at (0, 0, 0) of the non-polar parent's cell", "what_changes": "the cell's width", "about": "These values are gathered from the members' own records, and the series may have further members that aren't given here. A pair of members is compared in the methods that have both. The methods disagree on it if two put it in opposite orders, each by more than any stated margin, and it's otherwise too close to tell if one is within that margin. Signs are counted likewise. A percentage is null where the mean size is within the margin. Agreement between methods doesn't show that they're right.", "quantities": [{"quantity": "the defect's binding energy to the wall, in eV", "methods_and_checks": ["Plane-wave PAW DFT at 0 K in the DFT code. The structures are r²SCAN+rVV10's, and the other methods are single points on those, scaled to their own lattices. No measured binding energy was found. In cells of 1.5 to 2.25 times the area, those of 54 cases in wurtzites changed on average by 7% of their mean size (one more took another form), three in PbTiO₃ by 27% and nine in HfO₂ by 23%."], "members": [{"member": "one defect to 53 Å²", "r²SCAN+rVV10": 0.273, "r²SCAN": 0.244, "PBEsol": 0.246, "HSE06": 0.216}, {"member": "one defect to 106 Å²", "r²SCAN+rVV10": 0.251, "r²SCAN": 0.224, "PBEsol": 0.225, "HSE06": 0.197}], "agreement": {"margin": 0.02, "all methods": {"on_each_member's_sign": {"agree": 2, "disagree": 0}, "on_each_pair's_order": {"agree": 0, "disagree": 0, "too_close_to_tell": 1}}, "r²SCAN against r²SCAN+rVV10": {"on_each_member's_sign": {"agree": 2, "disagree": 0}, "on_each_pair's_order": {"agree": 0, "disagree": 0, "too_close_to_tell": 1}, "mean_difference": -0.028, "mean_absolute_difference_as_percent_of_the_mean_size": 10.7, "mean_absolute_difference_in_changes_between_members_as_percent_of_their_mean_size": 9.1}, "PBEsol against r²SCAN+rVV10": {"on_each_member's_sign": {"agree": 2, "disagree": 0}, "on_each_pair's_order": {"agree": 1, "disagree": 0}, "mean_difference": -0.0265, "mean_absolute_difference_as_percent_of_the_mean_size": 10.1, "mean_absolute_difference_in_changes_between_members_as_percent_of_their_mean_size": 4.5}, "HSE06 against r²SCAN+rVV10": {"on_each_member's_sign": {"agree": 2, "disagree": 0}, "on_each_pair's_order": {"agree": 0, "disagree": 0, "too_close_to_tell": 1}, "mean_difference": -0.0555, "mean_absolute_difference_as_percent_of_the_mean_size": 21.2, "mean_absolute_difference_in_changes_between_members_as_percent_of_their_mean_size": 13.6}}}, {"quantity": "the barrier of the step through the defect, as the mean of its two directions, less the clean wall's, in eV"}, {"quantity": "the highest climb to pass the defect, in the harder direction, less the clean wall's barrier, in eV"}]}